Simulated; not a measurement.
{"property": "structure and energy of a dislocation's core", "host": "AlAs", "host_structure": "zinc-blende", "dislocation": "Frank partial of vacancy type", "burgers_vector": "1/3⟨111⟩, 3.28 Å long", "line": "⟨110⟩", "fault_plane": "{111}", "form": "Al core: 5/7 ring, with every atom fourfold; As core: another bonding, which relaxed from the start '5/7 ring, with every atom fourfold' (rings as seen along the line)", "series": "The Frank partial of vacancy type by host and by form, and the dislocations of AlAs.", "cell": "A periodic cell of 308 atoms, 8.0 Å long along the line, has two straight dislocations of opposite sign, joined by a ribbon of intrinsic stacking fault. Each lies 17 Å from the nearest other, and the cell was strained to cancel its mean stress, except along the line. The two cores are chemically unlike, and can carry opposite charges, which shifts each one's electrostatic potential.", "method": "Plane-wave PAW DFT, at 0 K, with no vibrations or spin–orbit coupling. Every run has a cutoff of 330 eV (the middle of its fade, and below the program's default for many elements), with the DFT code's larger frozen core for As, and Gaussian smearing of 0.01 eV. r²SCAN relaxed the structures, at its own lattice. The values in HSE06 and a dielectric-dependent r²SCAN hybrid (12.1% exact exchange, which is 1/ε∞ in r²SCAN) are single points on those. Each supercell's energy follows the DFT code's search for lower electronic states, magnetic ones included. Forces are under 0.005 eV/Å on a 1×1×2 k-mesh that is shifted by a quarter step. The final energies and bands are on Γ-centred meshes, of 1×1×6 in r²SCAN, and 1×1×4 in HSE06 and the dielectric-dependent r²SCAN hybrid.", "search": "Classical potentials, fitted to other crystals of this sort or to this one, relaxed 7346 starts from elasticity, some after heating. DFT relaxed 3 of their low or well-known forms. The learned potential PET-MAD then relaxed 320 random leaps from the lowest, and DFT relaxed 3 of its other forms. Any that then split widely, glided or reacted with its partner is left out, though it may be lower. Only neutral, stoichiometric cells of this period were tried.", "definition": "Energies are for each Å of one dislocation, as the mean of the two. The excess is over the same atoms in the perfect crystal, and depends on this cell. The core's energy is that less the array's anisotropic elastic energy and the fault's, such that a lone dipole of width d along x has 2 E_core + 2 K ln(d/b) + γd. So it depends on the choice of b as the core's radius. The excess volume is the cell's over the crystal's for the same atoms, at the crystal's length along the line. Forms are compared by the core's energy, with r²SCAN's elastic and fault energies in every method.", "known_errors": "This kind of calculation missed its check against measurements. Only 4 of 11 HSE06 level depths were within a factor of 1.5 (median error 61%), and those of partials in CdTe, ZnSe and GaN, which charge each other in these cells, were 680–850% too deep. r²SCAN matched 9 of 11 imaged forms, no better than guessing, missing AlN's edge and GaN's mixed core. Two spacings in CdTe were 1% and 11% too wide. Energies and bond lengths are unchecked. For the lowest forms of 12 partials and Lomer dislocations, a cell with 1.8 times the atoms changed the core's energy by 0.005 eV/Å (2%) on average, and the array's HSE06 gap by 0.05 eV (5%). Split and metallic cores can change several times as much. In 19 random cases, twice as many leaps from another seed found a lower form twice, by up to 0.015 eV/Å (4%), and once missed the first search's, by 0.07 eV/Å (12%). In 58 tests of r²SCAN, PBEsol and RPBE on small cells, these settings gave forces within 0.5% of those at 600 eV with the default cores.", "doubts": ["Some of these results are doubtful; see the notes after them."], "excess_energy_eV_per_ang": {"r²SCAN": 1.196, "HSE06": 1.187, "dielectric-dependent r²SCAN hybrid": 1.24}, "agreement": "They span 0.053 eV/Å, or 4% of their mean size.", "in_r²SCAN": {"core_energy_eV_per_ang": 0.966, "elastic_energy_eV_per_ang": 0.21, "prefactor_K_eV_per_ang": 0.333, "fault_energy_mJ_per_m2": 27, "excess_volume_ang3_per_ang": 1.1, "crystal": {"lattice_ang": {"a": 5.68}, "stiffness_GPa": {"C11": 116, "C12": 55, "C44": 58}}}, "forms": {"energy_over_r²SCAN's_lowest_form_eV_per_ang": {"a bonding that a classical potential proposed, split or spread over 7 Å": {"r²SCAN": 0.0, "HSE06": 0.0, "dielectric-dependent r²SCAN hybrid": 0.0}, "Al core: 5/7 ring, with every atom fourfold; As core: another bonding, which relaxed from the start '5/7 ring, with every atom fourfold' (rings as seen along the line)": {"r²SCAN": 0.097, "HSE06": 0.118, "dielectric-dependent r²SCAN hybrid": 0.111}}, "agreement": "No method puts another form more than 0.005 eV/Å below r²SCAN's lowest.", "caution": "Some of these results are doubtful; see the notes after them.", "notes_on_the_results": {"caution": ["The forms' two cores ended from 22 to 25 Å apart along x. The elastic term makes up for that only roughly: one 60° core of Si differed by 0.06 eV/Å (18%) between 17 and 21 Å."]}}, "Kohn_Sham_levels": {"about": "In eV above the perfect crystal's valence edge, as the potential at the atoms farthest from the cores places it, and at the mesh's k-points. They include the shifts from the array's strain and its fault. Where has_gap is false, bands overlap or are partly filled. bands has up to four filled and four empty ones that reach into the gap (in a magnetic cell each is one spin's), each as its lowest and highest level, its filling, and at its end nearest mid-gap its shares within 2.3 bonds of the Al core and the As core (where an even spread gives 0.11).", "r²SCAN": {"crystal's_gap": 1.81, "highest_filled_level": 1.1, "lowest_empty_level": 1.09, "has_gap": false, "sum_of_the_moments'_sizes_muB": 1.06}, "HSE06": {"crystal's_gap": 2.09, "highest_filled_level": 1.32, "lowest_empty_level": 1.37, "has_gap": false, "sum_of_the_moments'_sizes_muB": 1.77, "bands": [[0.31, 0.89, 1.0, 0.89, 0.0], [0.32, 0.9, 1.0, 0.89, 0.0], [0.49, 0.98, 1.0, 0.0, 0.9], [1.06, 1.61, 0.25, 0.01, 0.88], [1.07, 1.37, 0.75, 0.9, 0.0], [1.64, 2.09, 0.0, 0.0, 0.91], [1.73, 1.92, 0.0, 0.0, 0.83], [1.94, 2.25, 0.0, 0.41, 0.05]]}, "dielectric-dependent r²SCAN hybrid": {"crystal's_gap": 2.35, "highest_filled_level": 1.3, "lowest_empty_level": 1.64, "has_gap": false, "sum_of_the_moments'_sizes_muB": 1.81}}, "structure_in_r²SCAN": {"about": "z is along the line, and y normal to {111}. The atoms nearest to a core are given as element, x, y and z in Å from its middle, and Löwdin charge in e (less the cell's mean). Atoms count as bonded within 1.2 times the crystal's bond, and like ones that share no unlike neighbour within 1.22 times their covalent radii's sum and 1.4 bonds (1.5 if both lack a neighbour). A core is named after the element of most of its oddly bonded atoms.", "cell_ang": [[22.19, -20.96, -2.23], [19.82, 20.96, 1.75], [0.0, 0.0, 8.03]], "Al core": {"period_ang": 4.02, "in_8.03_ang_of_line": {"rings_of_3_4_5_or_7_atoms": {"5": 4, "7": 6}, "atoms_without_their_four_usual_neighbours": {"Al bonded to 2 Al and 2 As": 4}}, "shortest_and_longest_bonds_ang": {"Al–As": [2.38, 2.67], "Al–Al": [2.62, 2.71]}, "least_and_greatest_bond_angle_deg": [78, 142], "least_and_greatest_Voronoi_volume_percent_over_the_crystal's": [-8.8, 11.1], "electron's_potential_energy_around_it_over_the_far_atoms'_eV": 0.07, "atoms": ["Al -0.83 -0.56 2.73 0.15", "Al -0.83 -0.57 6.75 0.15", "Al -1.57 1.02 4.68 0.12", "Al -1.57 1.02 0.66 0.12", "As 1.20 -1.46 3.88 -0.35", "As 1.20 -1.46 7.90 -0.35", "Al 2.20 -0.30 1.90 0.35", "Al 2.20 -0.30 5.92 0.35", "As 2.05 2.35 2.10 -0.35", "As 2.05 2.35 6.12 -0.35", "As -2.47 -2.33 2.28 -0.36", "As -2.48 -2.33 6.29 -0.36", "As -1.38 3.40 4.33 -0.34", "As -1.38 3.40 0.31 -0.34", "Al 1.04 3.53 0.13 0.36", "Al 1.04 3.53 4.14 0.36", "As -3.92 0.63 0.33 -0.35", "As -3.92 0.63 4.35 -0.35", "Al -3.74 -1.75 4.29 0.36", "Al -3.74 -1.75 0.27 0.36", "Al 1.06 -4.02 4.03 0.37", "Al 1.06 -4.02 0.01 0.37", "As 4.53 -1.10 1.96 -0.35", "As 4.53 -1.10 5.98 -0.35"]}, "As core": {"period_ang": 8.03, "in_8.03_ang_of_line": {"rings_of_3_4_5_or_7_atoms": {"5": 4, "7": 6}, "atoms_without_their_four_usual_neighbours": {"As bonded to 2 Al and 2 As": 4}}, "shortest_and_longest_bonds_ang": {"Al–As": [2.36, 2.64], "As–As": [2.37, 2.87]}, "least_and_greatest_bond_angle_deg": [87, 134], "least_and_greatest_Voronoi_volume_percent_over_the_crystal's": [-10.6, 9.4], "electron's_potential_energy_around_it_over_the_far_atoms'_eV": -0.02, "atoms": ["As 0.31 0.26 7.18 -0.14", "As 0.41 0.03 3.22 -0.08", "As 1.00 -1.25 5.48 -0.08", "As 1.05 -1.36 1.40 -0.16", "Al -1.77 0.79 2.24 0.34", "Al -1.84 0.87 6.23 0.34", "Al 2.13 1.82 3.56 0.33", "Al 2.13 1.88 7.55 0.33", "As -2.87 -0.24 0.20 -0.34", "As -2.89 -0.25 4.22 -0.34", "Al 3.40 -0.96 5.64 0.33", "Al 3.41 -0.99 1.61 0.33", "As 3.36 1.39 1.55 -0.36", "As 3.39 1.41 5.58 -0.36", "Al 0.76 -3.66 5.94 0.33", "As -1.61 3.38 1.95 -0.36", "Al 0.79 -3.69 1.94 0.32", "As -1.65 3.44 5.96 -0.36", "Al -2.71 -2.86 0.07 0.37", "Al -2.72 -2.87 4.08 0.37", "As -1.65 -3.95 2.06 -0.36", "As -1.66 -3.95 6.07 -0.36", "As 1.79 4.21 3.82 -0.34", "As 1.80 4.25 7.83 -0.35"]}}, "notes_on_the_results": {"doubts": ["In r²SCAN this cell has little or no gap, so its energy and structure may depend on the few k-points along the line, and a hybrid's gap or moments there can be false."]}, "run_times": ["r²SCAN relaxations of a clean dipole's atoms and cell, in the DFT code, 5 runs (308 to 312 atoms): 491 to 2,309 s each on 16 vCPUs (AMD EPYC).", "r²SCAN band edges of a clean dipole, in the DFT code, 2 runs (308 atoms): 514 to 523 s each on 16 vCPUs (AMD EPYC).", "r²SCAN band edges of a clean dipole, in the DFT code (308 atoms): 147 s on one H100.", "r²SCAN single point of a clean dipole, with a search for lower electronic states, in the DFT code (308 atoms): 1,963 s on 16 vCPUs (AMD EPYC).", "HSE06 single point of a clean dipole, with a search for lower electronic states, in the DFT code (308 atoms): 95 s on one H200.", "dielectric-dependent r²SCAN hybrid single point of a clean dipole, with a search for lower electronic states, in the DFT code (308 atoms): 142 s on one H100.", "r²SCAN relaxations of the stacking fault alone, in the DFT code (12 atoms): 58 s on 8 vCPUs (AMD EPYC).", "a search for other forms of the cores, with the learned potential PET-MAD, 2 runs (308 to 312 atoms): 455 to 627 s each on 16 vCPUs (AMD EPYC).", "r²SCAN single point of the perfect supercell, with a search for lower electronic states, in the DFT code (336 atoms): 17 s on one H200.", "HSE06 single point of the perfect supercell, with a search for lower electronic states, in the DFT code (336 atoms): 23 s on one H100.", "dielectric-dependent r²SCAN hybrid single point of the perfect supercell, with a search for lower electronic states, in the DFT code (336 atoms): 37 s on one H200."]}